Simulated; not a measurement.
{"series": "Wet etching by F⁻, with 3 further water molecules: Sn(OH)₃ bound to a metal through O", "what_changes": "the group that leaves", "about": "These values are gathered from the members' own records, and the series may have further members that aren't given here. A pair of members is compared in the methods that have both. The methods disagree on it if two put it in opposite orders, each by more than any stated margin, and it's otherwise too close to tell if one is within that margin. Signs are counted likewise. A percentage is null where the mean size is within the margin. Agreement between methods doesn't show that they're right.", "quantities": [{"quantity": "the free-energy barrier at 25 °C, in kJ/mol, as the largest rise from the separate reactants, their complex or an intermediate", "methods_and_checks": ["Each cluster is a free molecule, whose name gives the bond that breaks after a dash, or as atoms 1 and 2 of its SMILES, and one step's rate isn't a film's etch rate. The functionals' values are def2-TZVPD single points by PySCF 2.15.1, in SMD water unless another continuum is named, on B3LYP-D4's structures, which a learned potential proposed, and with B3LYP-D4's vibrations. Any CCSD(T) is Psi4 1.11's DLPNO, with MP2's correction to the basis limit and ωB97M-V's solvation. The separate reactants are the cluster alone, and the etchant with its waters, each at 1 mol/L but for water, which is pure. Every method's barrier is along the path whose top is the lowest found by ωB97M-V, though it may start from a minimum beside that path, and every method's highest free energy is on that same path, which needn't be the lowest by the other methods. These calculations missed their check against measurements. ωB97M-V's barriers are 13 kJ/mol (17%) off on average for molecules in water, and order 49 of 53 clearly different pairs rightly, but its differences are about as far off as the measured ones are large. Against films' etch rates it's 27 kJ/mol (30%) off for Si, Ge and their compounds, and 44 (54%) too low for metals' oxides. It orders only 24 of 35 clear pairs of films rightly, and wrongly makes nitride faster than silica in dilute HF, and Ge slower than Si in H₂O₂.", "A metal starts with at most four neighbours here, fewer than it has in many solids, and so may react far more easily than its film. Its levels include its uptake of water, which is taken to be fast, so they aren't like for like with a nonmetal's. It can take up only the case's own few waters, which it shares with any second metal, so it may still have too few."], "members": [{"member": "Sn(OH)₃–OIn(OH)₂(H₂O)", "note": "Binding first.", "ωB97M-V": 57.1, "PBE0-D3(BJ)": 44.4, "r²SCAN-D4": 54.4, "LC-ωPBE-D3(BJ)": 53.6, "ωB97M-V in C-PCM": 53.6}, {"member": "Sn(OH)₃–OGa(OH)₂(H₂O)", "note": "Binding first.", "ωB97M-V": 47.2, "PBE0-D3(BJ)": 43.2, "r²SCAN-D4": 46.7, "LC-ωPBE-D3(BJ)": 47.3, "ωB97M-V in C-PCM": 47.7}, {"member": "Sn(OH)₃–OZn(OH)(H₂O)₂", "note": "Binding first.", "ωB97M-V": 56.6, "PBE0-D3(BJ)": 49.8, "r²SCAN-D4": 56.0, "LC-ωPBE-D3(BJ)": 54.6, "ωB97M-V in C-PCM": 51.6}, {"member": "Sn(OH)₃–OSn(OH)₃", "note": "Binding first.", "ωB97M-V": 47.9, "PBE0-D3(BJ)": 43.1, "r²SCAN-D4": 48.7, "LC-ωPBE-D3(BJ)": 47.4, "ωB97M-V in C-PCM": 47.4}], "agreement": {"margin": 4.0, "all methods": {"on_each_member's_sign": {"agree": 4, "disagree": 0}, "on_each_pair's_order": {"agree": 1, "disagree": 0, "too_close_to_tell": 5}}, "PBE0-D3(BJ) against ωB97M-V": {"on_each_member's_sign": {"agree": 4, "disagree": 0}, "on_each_pair's_order": {"agree": 2, "disagree": 0, "too_close_to_tell": 4}, "mean_difference": -7.08, "mean_absolute_difference_as_percent_of_the_mean_size": 13.6, "mean_absolute_difference_in_changes_between_members_as_percent_of_their_mean_size": 73.2}, "r²SCAN-D4 against ωB97M-V": {"on_each_member's_sign": {"agree": 4, "disagree": 0}, "on_each_pair's_order": {"agree": 4, "disagree": 0, "too_close_to_tell": 2}, "mean_difference": -0.75, "mean_absolute_difference_as_percent_of_the_mean_size": 2.2, "mean_absolute_difference_in_changes_between_members_as_percent_of_their_mean_size": 27.6}, "LC-ωPBE-D3(BJ) against ωB97M-V": {"on_each_member's_sign": {"agree": 4, "disagree": 0}, "on_each_pair's_order": {"agree": 4, "disagree": 0, "too_close_to_tell": 2}, "mean_difference": -1.48, "mean_absolute_difference_as_percent_of_the_mean_size": 2.9, "mean_absolute_difference_in_changes_between_members_as_percent_of_their_mean_size": 32.0}, "ωB97M-V in C-PCM against ωB97M-V": {"on_each_member's_sign": {"agree": 4, "disagree": 0}, "on_each_pair's_order": {"agree": 3, "disagree": 0, "too_close_to_tell": 3}, "mean_difference": -2.12, "mean_absolute_difference_as_percent_of_the_mean_size": 4.5, "mean_absolute_difference_in_changes_between_members_as_percent_of_their_mean_size": 50.8}}}, {"quantity": "the path's highest free energy above the separate reactants at 25 °C, in kJ/mol", "methods_and_checks": ["Each cluster is a free molecule, whose name gives the bond that breaks after a dash, or as atoms 1 and 2 of its SMILES, and one step's rate isn't a film's etch rate. The functionals' values are def2-TZVPD single points by PySCF 2.15.1, in SMD water unless another continuum is named, on B3LYP-D4's structures, which a learned potential proposed, and with B3LYP-D4's vibrations. Any CCSD(T) is Psi4 1.11's DLPNO, with MP2's correction to the basis limit and ωB97M-V's solvation. The separate reactants are the cluster alone, and the etchant with its waters, each at 1 mol/L but for water, which is pure. Every method's barrier is along the path whose top is the lowest found by ωB97M-V, though it may start from a minimum beside that path, and every method's highest free energy is on that same path, which needn't be the lowest by the other methods. These calculations missed their check against measurements. ωB97M-V's barriers are 13 kJ/mol (17%) off on average for molecules in water, and order 49 of 53 clearly different pairs rightly, but its differences are about as far off as the measured ones are large. Against films' etch rates it's 27 kJ/mol (30%) off for Si, Ge and their compounds, and 44 (54%) too low for metals' oxides. It orders only 24 of 35 clear pairs of films rightly, and wrongly makes nitride faster than silica in dilute HF, and Ge slower than Si in H₂O₂.", "A metal starts with at most four neighbours here, fewer than it has in many solids, and so may react far more easily than its film. Its levels include its uptake of water, which is taken to be fast, so they aren't like for like with a nonmetal's. It can take up only the case's own few waters, which it shares with any second metal, so it may still have too few."], "members": [{"member": "Sn(OH)₃–OIn(OH)₂(H₂O)", "ωB97M-V": -46.5, "PBE0-D3(BJ)": -25.2, "r²SCAN-D4": -58.1, "LC-ωPBE-D3(BJ)": -31.6, "ωB97M-V in C-PCM": -69.4}, {"member": "Sn(OH)₃–OGa(OH)₂(H₂O)", "ωB97M-V": -31.2, "PBE0-D3(BJ)": -23.5, "r²SCAN-D4": -42.5, "LC-ωPBE-D3(BJ)": -20.8, "ωB97M-V in C-PCM": -54.9}, {"member": "Sn(OH)₃–OZn(OH)(H₂O)₂", "ωB97M-V": -42.1, "PBE0-D3(BJ)": -38.8, "r²SCAN-D4": -53.8, "LC-ωPBE-D3(BJ)": -38.0, "ωB97M-V in C-PCM": -63.2}, {"member": "Sn(OH)₃–OSn(OH)₃", "ωB97M-V": -65.2, "PBE0-D3(BJ)": -46.6, "r²SCAN-D4": -75.9, "LC-ωPBE-D3(BJ)": -56.7, "ωB97M-V in C-PCM": -82.7}], "agreement": {"margin": 4.0, "all methods": {"on_each_member's_sign": {"agree": 4, "disagree": 0}, "on_each_pair's_order": {"agree": 4, "disagree": 1, "too_close_to_tell": 1}}, "PBE0-D3(BJ) against ωB97M-V": {"on_each_member's_sign": {"agree": 4, "disagree": 0}, "on_each_pair's_order": {"agree": 4, "disagree": 1, "too_close_to_tell": 1}, "mean_difference": 12.7, "mean_absolute_difference_as_percent_of_the_mean_size": 27.5, "mean_absolute_difference_in_changes_between_members_as_percent_of_their_mean_size": 61.0}, "r²SCAN-D4 against ωB97M-V": {"on_each_member's_sign": {"agree": 4, "disagree": 0}, "on_each_pair's_order": {"agree": 6, "disagree": 0}, "mean_difference": -11.3, "mean_absolute_difference_as_percent_of_the_mean_size": 24.5, "mean_absolute_difference_in_changes_between_members_as_percent_of_their_mean_size": 3.1}, "LC-ωPBE-D3(BJ) against ωB97M-V": {"on_each_member's_sign": {"agree": 4, "disagree": 0}, "on_each_pair's_order": {"agree": 5, "disagree": 1}, "mean_difference": 9.47, "mean_absolute_difference_as_percent_of_the_mean_size": 20.5, "mean_absolute_difference_in_changes_between_members_as_percent_of_their_mean_size": 32.2}, "ωB97M-V in C-PCM against ωB97M-V": {"on_each_member's_sign": {"agree": 4, "disagree": 0}, "on_each_pair's_order": {"agree": 6, "disagree": 0}, "mean_difference": -21.3, "mean_absolute_difference_as_percent_of_the_mean_size": 46.1, "mean_absolute_difference_in_changes_between_members_as_percent_of_their_mean_size": 19.2}}}]}